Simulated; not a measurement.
{"film": "amorphous In–Ga–Zn oxide (In:Ga:Zn = 1:2:1)", "defect": "an added O₂ molecule", "series": "O₂ molecules in amorphous In–Ga–Zn oxide (In:Ga:Zn = 1:2:1), from site to site", "method": "Plane-wave PAW DFT in our DFT code, at the one k-point (¼, ¼, ¼) and at the film's own fixed lattice. r²SCAN found the structures, with the middle of a smooth cutoff at 330 eV in the searches and then at 540 eV. HSE06, DD-PBE0 and HISS are single points at those structures, at 510 eV. DD-PBE0 has 1/ε∞ = 0.287 of exact exchange, by the film's calculated ε∞, and HISS is a double range-separated hybrid. An even number of electrons was relaxed without spin, and then tested for a lower magnetic state in r²SCAN, but not in the hybrids. \"HSE06, relaxed\" is no single point, but has each structure converged again in HSE06. At each charge DFT relaxed starting structures about the site. Where a first round of those gave a form of the wanted sort, with an even number of electrons, a learned potential proposed more. The lowest form of that sort was taken, which needn't be the lowest in the cell. Where hops were searched, it then settled, step by step, into any lower minimum that it reaches with its charge kept, either over less than 0.2 eV or, if that minimum is no hop away, by a way no higher than its lowest hop. The film wasn't annealed about it. The two added O stay bonded: as a molecule at 0, a superoxide at −1 and a peroxide at −2. Unlike other even forms, the molecule was relaxed with spin, as a triplet, and has to keep at least 1.4 of its spin of 2 on its own atoms. Two separate added O may lie lower, and so may the charge −4, as two oxide ions. The first starts lay within about 3.5 Å of the chosen O, and were followed wherever they relaxed to. No dispersion correction was added, which would lower a molecule's energy in the film. Its turning and rattling are treated as harmonic vibrations, which is crude in a wide void. A hop moves the defect by over 1.5 Å, or changes which anions are bonded to each other. It keeps its charge all the way, and in r²SCAN has a barrier back of at least 0.15 eV. Ways on which the charge leaves for a band weren't aimed at, and don't count. A hop may only cross the void that it's in, and leaving that can take several times as much, so the lowest doesn't show how mobile it is. It starts beside its cell's widest void, so the barriers to leaving that are probably higher than those between narrower places. Only the triplet's moves to other voids were aimed at, and at most sites only to those in which the molecule has at least 1.6 of its spin. That shuts out narrow voids, and any where it shares its spin with the film's O. A way counts if it keeps 1.4 at every minimum, though it may have less at a saddle. Splitting, or bonding to the film's O as a singlet, may be easier. A hop's barrier is r²SCAN's highest saddle over the start, with no zero-point energy or correction for images. Where it has several, those within 0.1 eV of that one were tested too, and some lower ones, as where its prefactor is large. Its rate adds the waiting time over any of them that lengthens the wait by a quarter or more in some method. An untested one may still be the slowest. A rate is along that one way, and counts no time in any minimum but the start. A hop's end may fall further. A single hop may be undone, so these aren't the activation energies of diffusion. Climbing-image nudged elastic bands (NEBs) ran towards the likeliest neighbouring minima. A saddle was sought at each hump, and any that converged was relaxed down both sides, until saddles, or NEBs with no hump, joined the two ends, or a few rounds had run. The lowest hops found are given, with each sort of end in turn. Rates are from harmonic transition-state theory with quantum modes and no thermal expansion, times Skodje and Truhlar's tunnelling factor for a parabolic barrier. A prefactor is one saddle's rate divided by exp(−barrier/kT), so it includes the zero-point energy, which the barrier leaves out. Every method's rate has r²SCAN's prefactor, in which any other mode within 15 cm⁻¹ of zero counts as 15. The modes are the whole cell's, at the lower cutoff. Structures and charges are r²SCAN's. A way that was still unjoined after a few rounds of NEBs was dropped, unless those put it under every joined hop, in which case more were run. In, Ga and Zn count as bonded to O, F or N within 2.65, 2.35 and 2.5 Å, and to Cl within 0.35 more. Two anions are bonded within 2.1 Å, or 2.3 with Cl. A metal's count of O leaves out an added O₂. Its bond to O is broken or made if it passes that length by 0.15 Å on both sides.", "film's_making": "The film is modelled by 8 cubic, periodic and stoichiometric cells of 171 atoms, with no surface and no hydrogen of their own. A learned potential cooled each from a melt, at 10 K/ps from 1,900 to 700 K, at no pressure. r²SCAN relaxed the cells to zero pressure, though a cube keeps a shear stress of about 1 GPa, and aged them: it put a vacancy (neutral, and +2) or a proton at each O, or a hydride beside each metal atom, relaxed, undid that and relaxed again, and kept any form that was over 0.04 eV lower with no O–O or metal–metal bond. A wider search can still find lower ones. A sputtered or ALD film isn't made so, and its structure may differ.", "known_errors": "At 14 sites of seven such defects in two compositions, r²SCAN's search was repeated with about twice the starts and paths. Two, of F and Cl in an O's place, found lower starts and hadn't ended. Of the others' 14 lowest barriers, eight stayed within 0.05 eV, and six fell, by 3 to 23%, so a lower hop is often missed. Converged again in cells four times as large, in r²SCAN at the lower cutoff, 13 barriers moved by 0.06 eV (root mean square; 4% of their mean), and one of them by about 20%. Another, which moves 26 atoms, didn't converge there. At the same structures, 94 r²SCAN barriers, none of them O₂'s, differed in VASP by 0.05 eV (root mean square; 4% of their mean), and the oxide ion's by 9%. Against the RPA at the same structures, 131 barriers of F, Cl, N₂ and the oxide ion differed by 8% in r²SCAN, 4% in HSE06, 5% in DD-PBE0 and 14% in HISS (root mean squares, over their mean of 1.3 eV). These defects' prefactors weren't tested, and nor was the harmonic approximation.", "lab_check": "We know of no measured barrier or rate that is surely this defect's, so these values are unchecked.", "cell": {"atoms": "In18 Ga36 Zn18 O99", "side_Å": 12.83, "film's_density_g/cm³": 5.66}, "site": "cell 3, site 139, an O that was chosen beside its cell's widest void", "charges": [{"charge": "0", "start": {"it_is": "a triplet O₂ molecule", "bonds": ["O–O at 1.218 Å"], "its_anions": [{"atom": "O", "its_metals_(and_how_many_O_each_has)": "In at 2.61 Å (5 O)", "Bader_charge_e": -0.13, "spin": 0.83}, {"atom": "O", "its_metals_(and_how_many_O_each_has)": "Zn at 2.31 Å (4 O)", "Bader_charge_e": -0.07, "spin": 0.89}]}, "other_charges'_lowest_forms,_with_electrons_at_the_conduction_edge": {"−1": {"away_Å": 0.3, "over_this_start,_with_that_move_but_no_barrier_eV": {"r²SCAN": -0.83, "HSE06": -1.14, "DD-PBE0": -1.6, "HISS": -1.63, "HSE06, relaxed": -1.16}}, "−2": {"away_Å": 0.9, "over_this_start,_with_that_move_but_no_barrier_eV": {"r²SCAN": -0.92, "HSE06": -1.34, "DD-PBE0": -2.22, "HISS": -2.22, "HSE06, relaxed": -1.42}}}, "search": "25 relaxations at neighbouring places, 29 NEBs and 27 saddles, some of which may be the same", "hops": [{"hop": "O₂ moves to another place", "its_move_Å": 4.3, "saddles_on_the_way": 5, "film's_change": {"furthest_move": "O by 5.26 Å", "move_over_0.5_Å": "6 O and 1 Zn", "bonds_broken": "3 Ga–O and 1 Zn–O", "bonds_made": "2 In–O and 2 Zn–O"}, "saddle": {"its_unstable_mode_moves_most": "O", "bonds": ["O–O at 1.228 Å"], "its_anions": [{"atom": "O", "its_metals_(and_how_many_O_each_has)": "Zn at 2.34 Å (4 O)", "Bader_charge_e": -0.12, "spin": 0.82}, {"atom": "O", "its_metals_(and_how_many_O_each_has)": "none", "Bader_charge_e": -0.14, "spin": 0.82}], "moving_O's_metals": "Zn at 2.34 Å (4 O)", "atoms_within_3.5_Å_of_the_moving_O_xyz": "O 0.00 0.00 0.00; O 0.31 -0.51 -1.07; Zn 1.78 1.42 0.53; O 1.45 0.19 2.02; O -0.40 -1.83 1.70; O -1.38 1.77 -1.28; Ga -2.47 0.39 -0.72; O 1.59 1.59 -1.42; O -2.06 -1.36 -1.00; Ga 0.05 1.51 -2.44; In -0.75 -2.86 -0.28; In 1.76 -1.83 1.57; Zn -0.64 -0.38 2.90; O 1.43 -2.64 -0.39; O -3.12 1.26 0.76; O 1.19 3.13 1.00", "imaginary_wavenumber_cm⁻¹": 54}, "end": {"it_is": "a triplet O₂ molecule", "bonds": ["O–O at 1.238 Å"], "its_anions": [{"atom": "O", "its_metals_(and_how_many_O_each_has)": "Zn at 2.27 Å (4 O), In at 2.56 Å (6 O)", "Bader_charge_e": -0.19, "spin": 0.75}, {"atom": "O", "its_metals_(and_how_many_O_each_has)": "Ga at 2.32 Å (4 O)", "Bader_charge_e": -0.19, "spin": 0.72}]}, "end_over_the_start_eV": {"r²SCAN": 1.27, "HSE06": 1.57, "DD-PBE0": 1.63, "HISS": 1.76, "HSE06, relaxed": 1.51}, "barrier_eV": {"r²SCAN": 1.56, "HSE06": 1.71, "DD-PBE0": 1.73, "HISS": 1.77, "HSE06, relaxed": 1.69}, "barrier's_range_across_methods": {"eV": 0.21, "percent_of_their_mean": 12}, "zero-point_change_eV": 0.0, "rates": {"100 °C": {"prefactor_THz": 3.1, "log10_of_the_rate_per_second": {"r²SCAN": -8.5, "HSE06": -10.6, "DD-PBE0": -10.9, "HISS": -11.3, "HSE06, relaxed": -10.4}, "range_in_decades": 2.8}, "250 °C": {"prefactor_THz": 3.2, "log10_of_the_rate_per_second": {"r²SCAN": -2.5, "HSE06": -4.0, "DD-PBE0": -4.2, "HISS": -4.5, "HSE06, relaxed": -3.8}, "range_in_decades": 2.0}, "400 °C": {"prefactor_THz": 3.2, "log10_of_the_rate_per_second": {"r²SCAN": 0.9, "HSE06": -0.3, "DD-PBE0": -0.5, "HISS": -0.7, "HSE06, relaxed": -0.2}, "range_in_decades": 1.6}}, "notes": ["In HISS there is little or no barrier back, so the end wouldn't last."]}], "barriers_of_the_other_hops_that_were_found,_in_r²SCAN_at_the_lower_cutoff_eV": [2.69], "notes": ["While its hops were searched, it settled 0.17 eV under the first search's lowest form, in r²SCAN, and they start from there.", "In r²SCAN, HSE06, DD-PBE0, HISS and relaxed HSE06, another charge's lowest form lies under the top of every hop that was found, so it may sooner change its charge in a film that has free electrons. Doing so in place may take more."]}], "note_on_the_runs": "A run of rough relaxations has up to four, with the time of all and the steps of the longest.", "run_times": ["rough r²SCAN relaxations of a search, in our DFT code, 7 runs (173 atoms): 214 to 3,128 s each on 8 vCPUs (AMD EPYC, AMD EPYC 9755, Intel Xeon).", "rough r²SCAN bands, with their saddles and descents, in our DFT code, 29 runs (173 atoms): 431 to 7,654 s each on 8 vCPUs (AMD EPYC, AMD EPYC 9755, Intel Xeon).", "r²SCAN saddle search and single point, in our DFT code (173 atoms): 936 s on 16 vCPUs (AMD EPYC).", "single points in HSE06, DD-PBE0, HISS, with the search for lower states, in our DFT code, 2 runs (173 atoms): 262 to 326 s each on one H100.", "HSE06 saddle search and single point, in our DFT code (173 atoms): 88 s on one H100.", "r²SCAN relaxation and single point, in our DFT code (173 atoms): 1,803 s on 16 vCPUs (AMD EPYC 9755).", "HSE06 relaxation and single point, in our DFT code (173 atoms): 84 s on one H100.", "the whole cell's rough r²SCAN force constants, by finite differences, in our DFT code, 2 runs (173 atoms): 319 to 336 s each on one H100."]}